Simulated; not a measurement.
{"series": "Thermal ALD from Ni(acac)2 and SiCl4 and then H2", "what_changes": "the film or its face", "about": "These values are gathered from the members' own records, and the series may have further members that aren't given here. A pair of members is compared in the methods that have both. The methods disagree on it if two put it in opposite orders, each by more than any stated margin, and it's otherwise too close to tell if one is within that margin. Signs are counted likewise. A percentage is null where the mean size is within the margin. Agreement between methods doesn't show that they're right.", "quantities": [{"quantity": "the lowest temperature at which one dose of the precursor by itself leaves a C atom a nm² in broken ligands, in K", "methods_and_checks": ["Our own mean-field simulations of thermal ALD on one face of the film, every 25 °C from 50 to 650 °C, with rate constants from plane-wave DFT: rev-vdW-DF2's structures and vibrations, and each functional's single points. Doses are 10 Pa of the precursor for 2 s and 100 Pa of each co-reactant for 10 s. optB88-vdW is close kin to rev-vdW-DF2, and RPBE has no dispersion, which can give a molecule a false barrier to landing. The model has only the film's own surface and buries free carbon only where a quantity says so, so it can miss the decomposition that ends a real window. It assumes that by-products never return, so that an uphill cycle can run, that a dose of Si or B limits itself, and that just one layer of a compound film can react in a cycle, and mixes freely. It also assumes that H and a co-reactant's own species don't crowd the precursor's, though in DFT's layers they do. Many windows rest on that, so a note gives rev-vdW-DF2's value with shared crowding where it differs. Each cycle has its own list of steps, whose choice can change a carbon-bearing precursor's growth hundreds of times, and decide whether there is any. A full layer can jam, since a step's products need their whole size in it, which can give a false lack of growth. Growth can be very sensitive to those sizes: making one residue 7% smaller cut one cycle's a hundredfold, and giving fragments that differ only in H their own sizes, in place of one, moved some onsets by over 200 K, in several functionals alike. Growth counts as the film's where it's near its composition, the precursor doesn't go on depositing with its residues, and no one foreign solid stays favoured, with over one atom a nm² of its foreign elements on the face, through all the doses (in unlimited growth, the precursor's) of the last cycle, or of most of the last ones where they swing. One usually is after some dose, so a real film may be impure. Growth doesn't count as self-limited where a longer dose of the precursor, or of a co-reactant with Al or Zn, was found to raise the deposit steeply, to several layers. All four functionals put every checked deposition from a halide, a carbonyl or RuO4 too far uphill, by about half of its enthalpy's mean size, so a lack of growth, or etching, may be false even where they agree. This model missed our pass mark against published processes (70% of each outcome right, and temperatures within 50 K, better than guessing their median and 75% in order). So did an earlier version, whose cases guided its changes. It ran at its own doses, on flat faces, and is fitted to no case, but wasn't built blind to any. Growth counted, self-limited or not, at any temperature that the paper tried, unless one foreign solid stayed favoured. The figures are rev-vdW-DF2's. Its new cases are too few for a pass. Of 6 processes that grew the metal, it grew it in 3, but all of those are just old cases with one more dose. In 6 that grew an oxide or a nitride, it grew no metal, but nothing else either. For 7 precursors, its temperatures of decomposition were a mean 219 K from the published ones (42% of the absolute temperature; +162 K with its sign), or 120 K (23%; +40 K) if their carbon can become graphite, against 85 K for guessing their median. Many of the published ones are only upper bounds, and one is disputed. On the old cases, which are no test of the changes, it grew the metal in 19 of the 24 that did (RPBE in 4, and rev-vdW-DF2 in 2 if every adsorbate crowds every other), and wrongly in 3 of the 11 that didn't. It was off by 78 K (16%; +58 K) in 18 lowest reported temperatures of growth, against 47 K for guessing, and by 267 K (50%; +255 K) in 8 of decomposition, or 126 K (24%; +37 K) with graphite, against 86 K. Temperatures outside 50 to 650 °C count as those ends, and without graphite 9 of the 15 precursors didn't decompose below 650 °C. Most of the processes that grew the metal burn the ligands of Ru, Rh or Ir, and none confirms the model's growth from a chloride, or of a silicide or an aluminide. The model also missed our pass mark on published processes for Co, Cu, Ni, Pt, W and four nitrides, with no silicide or aluminide among them. They were listed beforehand, but the model was then changed after runs on closely related cycles, and a few weren't calculated. In rev-vdW-DF2 it grew the metal in 13 of 15 that did (7 if every adsorbate crowds every other, and 4 in RPBE), though two of those were only a Cu precursor's own decomposition. The count stayed at 13 until more of nitrogen's steps were added, which made it 14, but that came after these results had been seen, so the gain is no test. It grew the metal in just 2 of 12 more that had been set aside as poorer tests. It grew a conducting nitride in 2 of 10 that did, and only from 450 °C. Of 28 that gave an oxide, another nitride or nothing, it wrongly grew the conductor in 11 (4 with that crowding), and nothing in 14. With O₂ or O₃ as the only co-reactant, all 12 processes of Co, Cu, Ni and W really gave oxides, but it gave the metal in 7. It was off by a mean 122 K (23% of the absolute temperature; +89 K with its sign) in 11 lowest reported temperatures of growth, most of all on the nitrides, against 79 K for guessing their median. In 11 temperatures of decomposition, many only bounds and none on Cu or Ni, it was off by 264 K (51%; +264 K), or 135 K (26%; +84 K) with graphite, against 66 K. Those figures count as 650 °C the 2 that didn't grow below that, and the 7 that didn't decompose (1 with graphite)."], "members": [{"member": "NiSi(010)", "note": "Perhaps lower in rev-vdW-DF2, r²SCAN+rVV10, optB88-vdW and RPBE. With shared crowding, 398 K. As the precursor lands, a ligand already lets go of much of its hold on the metal, so its binding includes that, and its first barriers aren't those of the whole molecule. Whether a search finds such a form is partly chance, and can make similar precursors' binding differ by over 2 eV. The precursor's carbon has no sink in the model's main runs, so any that stays shuts the face, and limits the growth by assumption. A lack of deposition by the precursor alone, or a window's upper end, is therefore no sign that it's stable. In the other limit, if its carbon can also become graphite with no barrier, which may be too easy, the precursor alone still stops up to 650 °C in rev-vdW-DF2. Other residues, or fragments that don't reach bare C, can still shut the face, so that is no sign of stability either. Near or below the simulated amounts of O*, DFT's layers rebuild the face or react, so their saturation is unsure, and a real face may go on reacting.", "rev-vdW-DF2": 323.0, "r²SCAN+rVV10": 323.0, "optB88-vdW": 323.0, "RPBE": 323.0}, {"member": "NiSi(111)", "note": "None up to 923 K in RPBE. Perhaps lower in rev-vdW-DF2, r²SCAN+rVV10 and optB88-vdW. Any metal from the precursor by itself grows at this compound face's rates, though it would soon cover the face, so such growth may be false. The precursor's carbon has no sink in the model's main runs, so any that stays shuts the face, and limits the growth by assumption. A lack of deposition by the precursor alone, or a window's upper end, is therefore no sign that it's stable. In the other limit, if its carbon can also become graphite with no barrier, which may be too easy, the precursor alone still stops up to 650 °C in rev-vdW-DF2. Other residues, or fragments that don't reach bare C, can still shut the face, so that is no sign of stability either. Near or below the simulated amounts of O*, DFT's layers rebuild the face or react, so their saturation is unsure, and a real face may go on reacting.", "rev-vdW-DF2": 323.0, "r²SCAN+rVV10": 323.0, "optB88-vdW": 323.0}, {"member": "NiSi₂(111)", "note": "None up to 923 K in RPBE. Perhaps lower in rev-vdW-DF2, r²SCAN+rVV10 and optB88-vdW. The precursor's carbon has no sink in the model's main runs, so any that stays shuts the face, and limits the growth by assumption. A lack of deposition by the precursor alone, or a window's upper end, is therefore no sign that it's stable. In the other limit, if its carbon can also become graphite with no barrier, which may be too easy, the precursor alone still stops up to 650 °C in rev-vdW-DF2. Other residues, or fragments that don't reach bare C, can still shut the face, so that is no sign of stability either. Near or below the simulated amounts of O*, DFT's layers rebuild the face or react, so their saturation is unsure, and a real face may go on reacting.", "rev-vdW-DF2": 323.0, "r²SCAN+rVV10": 323.0, "optB88-vdW": 323.0}], "agreement": {"margin": 25.0, "all methods but RPBE": {"on_each_member's_sign": {"agree": 3, "disagree": 0}, "on_each_pair's_order": {"agree": 0, "disagree": 0, "too_close_to_tell": 3}}, "all methods": {"on_each_member's_sign": {"agree": 3, "disagree": 0}, "on_each_pair's_order": {"agree": 0, "disagree": 0, "too_close_to_tell": 3}}, "r²SCAN+rVV10 against rev-vdW-DF2": {"on_each_member's_sign": {"agree": 3, "disagree": 0}, "on_each_pair's_order": {"agree": 0, "disagree": 0, "too_close_to_tell": 3}, "mean_difference": 0.0, "mean_absolute_difference_as_percent_of_the_mean_size": 0.0, "mean_absolute_difference_in_changes_between_members_as_percent_of_their_mean_size": null}, "optB88-vdW against rev-vdW-DF2": {"on_each_member's_sign": {"agree": 3, "disagree": 0}, "on_each_pair's_order": {"agree": 0, "disagree": 0, "too_close_to_tell": 3}, "mean_difference": 0.0, "mean_absolute_difference_as_percent_of_the_mean_size": 0.0, "mean_absolute_difference_in_changes_between_members_as_percent_of_their_mean_size": null}}}, {"quantity": "the width of the film's window of self-limited growth up to 400 °C, in K (25 for each temperature in it)", "methods_and_checks": ["Our own mean-field simulations of thermal ALD on one face of the film, every 25 °C from 50 to 650 °C, with rate constants from plane-wave DFT: rev-vdW-DF2's structures and vibrations, and each functional's single points. Doses are 10 Pa of the precursor for 2 s and 100 Pa of each co-reactant for 10 s. optB88-vdW is close kin to rev-vdW-DF2, and RPBE has no dispersion, which can give a molecule a false barrier to landing. The model has only the film's own surface and buries free carbon only where a quantity says so, so it can miss the decomposition that ends a real window. It assumes that by-products never return, so that an uphill cycle can run, that a dose of Si or B limits itself, and that just one layer of a compound film can react in a cycle, and mixes freely. It also assumes that H and a co-reactant's own species don't crowd the precursor's, though in DFT's layers they do. Many windows rest on that, so a note gives rev-vdW-DF2's value with shared crowding where it differs. Each cycle has its own list of steps, whose choice can change a carbon-bearing precursor's growth hundreds of times, and decide whether there is any. A full layer can jam, since a step's products need their whole size in it, which can give a false lack of growth. Growth can be very sensitive to those sizes: making one residue 7% smaller cut one cycle's a hundredfold, and giving fragments that differ only in H their own sizes, in place of one, moved some onsets by over 200 K, in several functionals alike. Growth counts as the film's where it's near its composition, the precursor doesn't go on depositing with its residues, and no one foreign solid stays favoured, with over one atom a nm² of its foreign elements on the face, through all the doses (in unlimited growth, the precursor's) of the last cycle, or of most of the last ones where they swing. One usually is after some dose, so a real film may be impure. Growth doesn't count as self-limited where a longer dose of the precursor, or of a co-reactant with Al or Zn, was found to raise the deposit steeply, to several layers. All four functionals put every checked deposition from a halide, a carbonyl or RuO4 too far uphill, by about half of its enthalpy's mean size, so a lack of growth, or etching, may be false even where they agree. This model missed our pass mark against published processes (70% of each outcome right, and temperatures within 50 K, better than guessing their median and 75% in order). So did an earlier version, whose cases guided its changes. It ran at its own doses, on flat faces, and is fitted to no case, but wasn't built blind to any. Growth counted, self-limited or not, at any temperature that the paper tried, unless one foreign solid stayed favoured. The figures are rev-vdW-DF2's. Its new cases are too few for a pass. Of 6 processes that grew the metal, it grew it in 3, but all of those are just old cases with one more dose. In 6 that grew an oxide or a nitride, it grew no metal, but nothing else either. For 7 precursors, its temperatures of decomposition were a mean 219 K from the published ones (42% of the absolute temperature; +162 K with its sign), or 120 K (23%; +40 K) if their carbon can become graphite, against 85 K for guessing their median. Many of the published ones are only upper bounds, and one is disputed. On the old cases, which are no test of the changes, it grew the metal in 19 of the 24 that did (RPBE in 4, and rev-vdW-DF2 in 2 if every adsorbate crowds every other), and wrongly in 3 of the 11 that didn't. It was off by 78 K (16%; +58 K) in 18 lowest reported temperatures of growth, against 47 K for guessing, and by 267 K (50%; +255 K) in 8 of decomposition, or 126 K (24%; +37 K) with graphite, against 86 K. Temperatures outside 50 to 650 °C count as those ends, and without graphite 9 of the 15 precursors didn't decompose below 650 °C. Most of the processes that grew the metal burn the ligands of Ru, Rh or Ir, and none confirms the model's growth from a chloride, or of a silicide or an aluminide. The model also missed our pass mark on published processes for Co, Cu, Ni, Pt, W and four nitrides, with no silicide or aluminide among them. They were listed beforehand, but the model was then changed after runs on closely related cycles, and a few weren't calculated. In rev-vdW-DF2 it grew the metal in 13 of 15 that did (7 if every adsorbate crowds every other, and 4 in RPBE), though two of those were only a Cu precursor's own decomposition. The count stayed at 13 until more of nitrogen's steps were added, which made it 14, but that came after these results had been seen, so the gain is no test. It grew the metal in just 2 of 12 more that had been set aside as poorer tests. It grew a conducting nitride in 2 of 10 that did, and only from 450 °C. Of 28 that gave an oxide, another nitride or nothing, it wrongly grew the conductor in 11 (4 with that crowding), and nothing in 14. With O₂ or O₃ as the only co-reactant, all 12 processes of Co, Cu, Ni and W really gave oxides, but it gave the metal in 7. It was off by a mean 122 K (23% of the absolute temperature; +89 K with its sign) in 11 lowest reported temperatures of growth, most of all on the nitrides, against 79 K for guessing their median. In 11 temperatures of decomposition, many only bounds and none on Cu or Ni, it was off by 264 K (51%; +264 K), or 135 K (26%; +84 K) with graphite, against 66 K. Those figures count as 650 °C the 2 that didn't grow below that, and the 7 that didn't decompose (1 with graphite)."], "members": [{"member": "NiSi(010)", "note": "As the precursor lands, a ligand already lets go of much of its hold on the metal, so its binding includes that, and its first barriers aren't those of the whole molecule. Whether a search finds such a form is partly chance, and can make similar precursors' binding differ by over 2 eV. The precursor's carbon has no sink in the model's main runs, so any that stays shuts the face, and limits the growth by assumption. A lack of deposition by the precursor alone, or a window's upper end, is therefore no sign that it's stable. In the other limit, if its carbon can also become graphite with no barrier, which may be too easy, the precursor alone still stops up to 650 °C in rev-vdW-DF2. Other residues, or fragments that don't reach bare C, can still shut the face, so that is no sign of stability either. At 375 to 400 °C in rev-vdW-DF2 the cycles don't settle, but swing, and their mean is given. Such swings need the model's uniform layer, and may not be real. Near or below the simulated amounts of O*, DFT's layers rebuild the face or react, so their saturation is unsure, and a real face may go on reacting.", "rev-vdW-DF2": 0.0, "r²SCAN+rVV10": 0.0, "optB88-vdW": 0.0, "RPBE": 0.0}, {"member": "NiSi(111)", "note": "Any metal from the precursor by itself grows at this compound face's rates, though it would soon cover the face, so such growth may be false. The precursor's carbon has no sink in the model's main runs, so any that stays shuts the face, and limits the growth by assumption. A lack of deposition by the precursor alone, or a window's upper end, is therefore no sign that it's stable. In the other limit, if its carbon can also become graphite with no barrier, which may be too easy, the precursor alone still stops up to 650 °C in rev-vdW-DF2. Other residues, or fragments that don't reach bare C, can still shut the face, so that is no sign of stability either. At 375 to 400 °C in r²SCAN+rVV10 the cycles don't settle, but swing, and their mean is given. Such swings need the model's uniform layer, and may not be real. Near or below the simulated amounts of O*, DFT's layers rebuild the face or react, so their saturation is unsure, and a real face may go on reacting.", "rev-vdW-DF2": 0.0, "r²SCAN+rVV10": 0.0, "optB88-vdW": 0.0, "RPBE": 0.0}, {"member": "NiSi₂(111)", "note": "The precursor's carbon has no sink in the model's main runs, so any that stays shuts the face, and limits the growth by assumption. A lack of deposition by the precursor alone, or a window's upper end, is therefore no sign that it's stable. In the other limit, if its carbon can also become graphite with no barrier, which may be too easy, the precursor alone still stops up to 650 °C in rev-vdW-DF2. Other residues, or fragments that don't reach bare C, can still shut the face, so that is no sign of stability either. Near or below the simulated amounts of O*, DFT's layers rebuild the face or react, so their saturation is unsure, and a real face may go on reacting.", "rev-vdW-DF2": 0.0, "r²SCAN+rVV10": 0.0, "optB88-vdW": 0.0, "RPBE": 0.0}], "agreement": {"margin": 25.0, "all methods but RPBE": {"on_each_member's_sign": {"agree": 0, "disagree": 0, "too_close_to_tell": 3}, "on_each_pair's_order": {"agree": 0, "disagree": 0, "too_close_to_tell": 3}}, "all methods": {"on_each_member's_sign": {"agree": 0, "disagree": 0, "too_close_to_tell": 3}, "on_each_pair's_order": {"agree": 0, "disagree": 0, "too_close_to_tell": 3}}, "r²SCAN+rVV10 against rev-vdW-DF2": {"on_each_member's_sign": {"agree": 0, "disagree": 0, "too_close_to_tell": 3}, "on_each_pair's_order": {"agree": 0, "disagree": 0, "too_close_to_tell": 3}, "mean_difference": 0.0, "mean_absolute_difference_as_percent_of_the_mean_size": null, "mean_absolute_difference_in_changes_between_members_as_percent_of_their_mean_size": null}, "optB88-vdW against rev-vdW-DF2": {"on_each_member's_sign": {"agree": 0, "disagree": 0, "too_close_to_tell": 3}, "on_each_pair's_order": {"agree": 0, "disagree": 0, "too_close_to_tell": 3}, "mean_difference": 0.0, "mean_absolute_difference_as_percent_of_the_mean_size": null, "mean_absolute_difference_in_changes_between_members_as_percent_of_their_mean_size": null}, "RPBE against rev-vdW-DF2": {"on_each_member's_sign": {"agree": 0, "disagree": 0, "too_close_to_tell": 3}, "on_each_pair's_order": {"agree": 0, "disagree": 0, "too_close_to_tell": 3}, "mean_difference": 0.0, "mean_absolute_difference_as_percent_of_the_mean_size": null, "mean_absolute_difference_in_changes_between_members_as_percent_of_their_mean_size": null}}}]}